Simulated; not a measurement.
{"series": "Wet etching by HF with H₃O⁺, with 3 further water molecules: Si–OSiH₃, with OSiH₃ or CH₃ on the centre", "what_changes": "the number of CH₃ groups on the centre", "about": "These values are gathered from the members' own records, and the series may have further members that aren't given here. A pair of members is compared in the methods that have both. The methods disagree on it if two put it in opposite orders, each by more than any stated margin, and it's otherwise too close to tell if one is within that margin. Signs are counted likewise. A percentage is null where the mean size is within the margin. Agreement between methods doesn't show that they're right.", "quantities": [{"quantity": "the free-energy barrier at 25 °C, in kJ/mol, as the largest rise from the separate reactants, their complex or an intermediate", "methods_and_checks": ["Each cluster is a free molecule, whose name gives the bond that breaks after a dash, or as atoms 1 and 2 of its SMILES, and one step's rate isn't a film's etch rate. The functionals' values are def2-TZVPD single points by PySCF 2.15.1, in SMD water unless another continuum is named, on B3LYP-D4's structures, which a learned potential proposed, and with B3LYP-D4's vibrations. Any CCSD(T) is Psi4 1.11's DLPNO, with MP2's correction to the basis limit and ωB97M-V's solvation. The separate reactants are the cluster alone, and the etchant with its waters, each at 1 mol/L but for water, which is pure. Every method's barrier is along the path whose top is the lowest found by ωB97M-V, though it may start from a minimum beside that path, and every method's highest free energy is on that same path, which needn't be the lowest by the other methods. These calculations missed their check against measurements. ωB97M-V's barriers are 13 kJ/mol (17%) off on average for molecules in water, and order 49 of 53 clearly different pairs rightly, but its differences are about as far off as the measured ones are large. Against films' etch rates it's 27 kJ/mol (30%) off for Si, Ge and their compounds, and 44 (54%) too low for metals' oxides. It orders only 24 of 35 clear pairs of films rightly, and wrongly makes nitride faster than silica in dilute HF, and Ge slower than Si in H₂O₂.", "The etchant's parts start together, and the cost of bringing them together from a dilute bath is left out."], "members": [{"member": "Si(OSiH₃)₃–OSiH₃", "note": "Associative. Its zero leaves out the coming together of HF and H₃O⁺ from a dilute bath, whose free energy is +21 kJ/mol by ωB97M-V at 1 mol/L, from three waters round each.", "ωB97M-V": 74.0, "PBE0-D3(BJ)": 82.4, "r²SCAN-D4": 73.2, "LC-ωPBE-D3(BJ)": 78.0, "ωB97M-V in C-PCM": 94.3}, {"member": "Si(OSiH₃)₂(CH₃)–OSiH₃", "note": "Associative. Its zero leaves out the coming together of HF and H₃O⁺ from a dilute bath, whose free energy is +21 kJ/mol by ωB97M-V at 1 mol/L, from three waters round each.", "ωB97M-V": 85.3, "PBE0-D3(BJ)": 90.3, "r²SCAN-D4": 83.5, "LC-ωPBE-D3(BJ)": 89.2, "CCSD(T)": 95.8, "ωB97M-V in C-PCM": 100.0}, {"member": "Si(OSiH₃)(CH₃)₂–OSiH₃", "note": "Direct. Its zero leaves out the coming together of HF and H₃O⁺ from a dilute bath, whose free energy is +21 kJ/mol by ωB97M-V at 1 mol/L, from three waters round each.", "ωB97M-V": 77.9, "PBE0-D3(BJ)": 84.6, "r²SCAN-D4": 77.9, "LC-ωPBE-D3(BJ)": 82.1, "ωB97M-V in C-PCM": 87.6}, {"member": "Si(CH₃)₃–OSiH₃", "note": "Direct. Its zero leaves out the coming together of HF and H₃O⁺ from a dilute bath, whose free energy is +21 kJ/mol by ωB97M-V at 1 mol/L, from three waters round each.", "ωB97M-V": 79.5, "PBE0-D3(BJ)": 86.4, "r²SCAN-D4": 85.5, "LC-ωPBE-D3(BJ)": 83.8, "CCSD(T)": 87.6, "ωB97M-V in C-PCM": 80.7}], "agreement": {"margin": 4.0, "all methods": {"on_each_member's_sign": {"agree": 4, "disagree": 0}, "on_each_pair's_order": {"agree": 2, "disagree": 3, "too_close_to_tell": 1}}, "PBE0-D3(BJ) against ωB97M-V": {"on_each_member's_sign": {"agree": 4, "disagree": 0}, "on_each_pair's_order": {"agree": 2, "disagree": 0, "too_close_to_tell": 4}, "mean_difference": 6.75, "mean_absolute_difference_as_percent_of_the_mean_size": 8.5, "mean_absolute_difference_in_changes_between_members_as_percent_of_their_mean_size": 29.3}, "r²SCAN-D4 against ωB97M-V": {"on_each_member's_sign": {"agree": 4, "disagree": 0}, "on_each_pair's_order": {"agree": 3, "disagree": 0, "too_close_to_tell": 3}, "mean_difference": 0.85, "mean_absolute_difference_as_percent_of_the_mean_size": 2.7, "mean_absolute_difference_in_changes_between_members_as_percent_of_their_mean_size": 68.2}, "LC-ωPBE-D3(BJ) against ωB97M-V": {"on_each_member's_sign": {"agree": 4, "disagree": 0}, "on_each_pair's_order": {"agree": 4, "disagree": 0, "too_close_to_tell": 2}, "mean_difference": 4.1, "mean_absolute_difference_as_percent_of_the_mean_size": 5.2, "mean_absolute_difference_in_changes_between_members_as_percent_of_their_mean_size": 3.9}, "ωB97M-V in C-PCM against ωB97M-V": {"on_each_member's_sign": {"agree": 4, "disagree": 0}, "on_each_pair's_order": {"agree": 3, "disagree": 1, "too_close_to_tell": 2}, "mean_difference": 11.5, "mean_absolute_difference_as_percent_of_the_mean_size": 14.5, "mean_absolute_difference_in_changes_between_members_as_percent_of_their_mean_size": 175.5}, "CCSD(T) against ωB97M-V": {"on_each_member's_sign": {"agree": 2, "disagree": 0}, "on_each_pair's_order": {"agree": 1, "disagree": 0}, "mean_difference": 9.3, "mean_absolute_difference_as_percent_of_the_mean_size": 11.3, "mean_absolute_difference_in_changes_between_members_as_percent_of_their_mean_size": 41.4}}}, {"quantity": "the path's highest free energy above the separate reactants at 25 °C, in kJ/mol", "methods_and_checks": ["Each cluster is a free molecule, whose name gives the bond that breaks after a dash, or as atoms 1 and 2 of its SMILES, and one step's rate isn't a film's etch rate. The functionals' values are def2-TZVPD single points by PySCF 2.15.1, in SMD water unless another continuum is named, on B3LYP-D4's structures, which a learned potential proposed, and with B3LYP-D4's vibrations. Any CCSD(T) is Psi4 1.11's DLPNO, with MP2's correction to the basis limit and ωB97M-V's solvation. The separate reactants are the cluster alone, and the etchant with its waters, each at 1 mol/L but for water, which is pure. Every method's barrier is along the path whose top is the lowest found by ωB97M-V, though it may start from a minimum beside that path, and every method's highest free energy is on that same path, which needn't be the lowest by the other methods. These calculations missed their check against measurements. ωB97M-V's barriers are 13 kJ/mol (17%) off on average for molecules in water, and order 49 of 53 clearly different pairs rightly, but its differences are about as far off as the measured ones are large. Against films' etch rates it's 27 kJ/mol (30%) off for Si, Ge and their compounds, and 44 (54%) too low for metals' oxides. It orders only 24 of 35 clear pairs of films rightly, and wrongly makes nitride faster than silica in dilute HF, and Ge slower than Si in H₂O₂.", "The etchant's parts start together, and the cost of bringing them together from a dilute bath is left out."], "members": [{"member": "Si(OSiH₃)₃–OSiH₃", "ωB97M-V": 74.0, "PBE0-D3(BJ)": 82.4, "r²SCAN-D4": 73.2, "LC-ωPBE-D3(BJ)": 78.0, "ωB97M-V in C-PCM": 94.3}, {"member": "Si(OSiH₃)₂(CH₃)–OSiH₃", "ωB97M-V": 85.3, "PBE0-D3(BJ)": 90.3, "r²SCAN-D4": 83.5, "LC-ωPBE-D3(BJ)": 89.2, "CCSD(T)": 95.8, "ωB97M-V in C-PCM": 100.0}, {"member": "Si(OSiH₃)(CH₃)₂–OSiH₃", "ωB97M-V": 77.9, "PBE0-D3(BJ)": 84.6, "r²SCAN-D4": 77.9, "LC-ωPBE-D3(BJ)": 82.1, "ωB97M-V in C-PCM": 87.6}, {"member": "Si(CH₃)₃–OSiH₃", "ωB97M-V": 79.5, "PBE0-D3(BJ)": 86.4, "r²SCAN-D4": 85.5, "LC-ωPBE-D3(BJ)": 83.8, "CCSD(T)": 87.6, "ωB97M-V in C-PCM": 80.7}], "agreement": {"margin": 4.0, "all methods": {"on_each_member's_sign": {"agree": 4, "disagree": 0}, "on_each_pair's_order": {"agree": 2, "disagree": 3, "too_close_to_tell": 1}}, "PBE0-D3(BJ) against ωB97M-V": {"on_each_member's_sign": {"agree": 4, "disagree": 0}, "on_each_pair's_order": {"agree": 2, "disagree": 0, "too_close_to_tell": 4}, "mean_difference": 6.75, "mean_absolute_difference_as_percent_of_the_mean_size": 8.5, "mean_absolute_difference_in_changes_between_members_as_percent_of_their_mean_size": 29.3}, "r²SCAN-D4 against ωB97M-V": {"on_each_member's_sign": {"agree": 4, "disagree": 0}, "on_each_pair's_order": {"agree": 3, "disagree": 0, "too_close_to_tell": 3}, "mean_difference": 0.85, "mean_absolute_difference_as_percent_of_the_mean_size": 2.7, "mean_absolute_difference_in_changes_between_members_as_percent_of_their_mean_size": 68.2}, "LC-ωPBE-D3(BJ) against ωB97M-V": {"on_each_member's_sign": {"agree": 4, "disagree": 0}, "on_each_pair's_order": {"agree": 4, "disagree": 0, "too_close_to_tell": 2}, "mean_difference": 4.1, "mean_absolute_difference_as_percent_of_the_mean_size": 5.2, "mean_absolute_difference_in_changes_between_members_as_percent_of_their_mean_size": 3.9}, "ωB97M-V in C-PCM against ωB97M-V": {"on_each_member's_sign": {"agree": 4, "disagree": 0}, "on_each_pair's_order": {"agree": 3, "disagree": 1, "too_close_to_tell": 2}, "mean_difference": 11.5, "mean_absolute_difference_as_percent_of_the_mean_size": 14.5, "mean_absolute_difference_in_changes_between_members_as_percent_of_their_mean_size": 175.5}, "CCSD(T) against ωB97M-V": {"on_each_member's_sign": {"agree": 2, "disagree": 0}, "on_each_pair's_order": {"agree": 1, "disagree": 0}, "mean_difference": 9.3, "mean_absolute_difference_as_percent_of_the_mean_size": 11.3, "mean_absolute_difference_in_changes_between_members_as_percent_of_their_mean_size": 41.4}}}]}